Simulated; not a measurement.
{"series": "Cr at the Σ5 (310)[001] symmetric tilt boundary of fcc metals", "what_changes": "the host", "about": "These values are gathered from the members' own records, and the series may have further members that aren't given here. A pair of members is compared in the methods that have both. The methods disagree on it if two put it in opposite orders, each by more than any stated margin, and it's otherwise too close to tell if one is within that margin. Signs are counted likewise. A percentage is null where the mean size is within the margin. Agreement between methods doesn't show that they're right.", "quantities": [{"quantity": "segregation energy, in eV: the guest's lowest form at the boundary less its lowest in the bulk, so negative where it's bound", "methods_and_checks": [{"for": ["Ni"], "about": "In our tests on 14 cases in metals, twice the area moved the lowest segregation energy by 0.04 eV on average (6% of the mean size, and at most 0.20 eV), and the change in the work of separation by 0.05 eV on average (5% of the mean size, and at most 0.39 eV). Harder searches on other potentials found a form over 0.05 eV lower, in the bulk or at the boundary, in none of 40 random cases, and on the faces in 1 of 40. This sort missed its lab check, of segregation energies in metals. Differences between guests' enthalpies in one metal were off by 0.43 eV, or 139% of their measured size. The median of three of our higher-energy boundaries stood for a polycrystal. Ours is the lowest site's energy at 0 K, while a measurement is made hot, and averages over many sites."}, {"for": ["Cu", "Rh", "Ir"], "about": "r²SCAN relaxations, from a learned potential's search, with the other methods as single points on those structures, scaled to their own lattices. They're at 0 K, with one guest in a small periodic cell. In our tests on 14 cases in metals, twice the area moved the lowest segregation energy by 0.04 eV on average (6% of the mean size, and at most 0.20 eV), and the change in the work of separation by 0.05 eV on average (5% of the mean size, and at most 0.39 eV). Harder searches on other potentials found a form over 0.05 eV lower, in the bulk or at the boundary, in none of 40 random cases, and on the faces in 1 of 40. This sort missed its lab check, of segregation energies in metals. Differences between guests' enthalpies in one metal were off by 0.43 eV, or 139% of their measured size. The median of three of our higher-energy boundaries stood for a polycrystal. Ours is the lowest site's energy at 0 K, while a measurement is made hot, and averages over many sites."}], "members": [{"member": "Ni"}, {"member": "Cu", "r²SCAN": -0.65, "PBEsol": -0.49, "RPBE": -0.46}, {"member": "Rh", "r²SCAN": -0.09, "PBEsol": -0.14, "RPBE": -0.1}, {"member": "Ir", "r²SCAN": -0.1, "PBEsol": -0.16, "RPBE": -0.13}]}, {"quantity": "change in the ideal work of separation, in eV for each guest, when the boundary is parted into two free faces, with the guest in its lowest form on or just under either face", "methods_and_checks": [{"for": ["Ni"], "about": "In our tests on 14 cases in metals, twice the area moved the lowest segregation energy by 0.04 eV on average (6% of the mean size, and at most 0.20 eV), and the change in the work of separation by 0.05 eV on average (5% of the mean size, and at most 0.39 eV). Harder searches on other potentials found a form over 0.05 eV lower, in the bulk or at the boundary, in none of 40 random cases, and on the faces in 1 of 40. This sort passed its lab check, of the sign of a guest's effect on cohesion in metals. Most of those measurements are loose, and the size of the change is unchecked."}, {"for": ["Cu", "Rh", "Ir"], "about": "r²SCAN relaxations, from a learned potential's search, with the other methods as single points on those structures, scaled to their own lattices. They're at 0 K, with one guest in a small periodic cell. In our tests on 14 cases in metals, twice the area moved the lowest segregation energy by 0.04 eV on average (6% of the mean size, and at most 0.20 eV), and the change in the work of separation by 0.05 eV on average (5% of the mean size, and at most 0.39 eV). Harder searches on other potentials found a form over 0.05 eV lower, in the bulk or at the boundary, in none of 40 random cases, and on the faces in 1 of 40. This sort passed its lab check, of the sign of a guest's effect on cohesion in metals. Most of those measurements are loose, and the size of the change is unchecked."}], "members": [{"member": "Ni"}, {"member": "Cu", "r²SCAN": 0.45}, {"member": "Rh", "r²SCAN": -0.17, "PBEsol": -0.13, "RPBE": -0.13}, {"member": "Ir", "r²SCAN": -0.15, "PBEsol": -0.06, "RPBE": -0.09}]}]}